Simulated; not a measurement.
{"series": "Pairs of Ge on a site of In with a defect on a site of In in bixbyite In2O3, at the charge 0", "what_changes": "the partner", "about": "These values are gathered from the members' own records, and the series may have further members that aren't given here. A pair of members is compared in the methods that have both. The methods disagree on it if two put it in opposite orders, each by more than any stated margin, and it's otherwise too close to tell if one is within that margin. Signs are counted likewise. A percentage is null where the mean size is within the margin. Agreement between methods doesn't show that they're right.", "quantities": [{"quantity": "the relaxation volume, in Å³", "methods_and_checks": ["Plane-wave PAW DFT, from supercells' stresses, with each method on its own lattice. Against measurements, and as a share of their mean size, HSE06 missed the volumes of 12 dopants in Si, Ge, GaAs and diamond by 20% on average, the pressure shifts of 16 levels in Si, Ge, GaAs and InP by 19%, and the traceless dipoles of 6 defects in Si and diamond by 26%, with every clear sign right. Most of those levels' shifts are largely the band's own. No other host was checked, and so no oxide or nitride."], "members": [{"member": "Mg on a site of In", "HSE06": -14.9, "DD-r²SCAN": -14.8, "r²SCAN": -15.1}, {"member": "Zn on a site of In", "HSE06": -14.0, "DD-r²SCAN": -14.2, "r²SCAN": -14.5}], "agreement": {"margin": 0.7, "all methods": {"on_each_member's_sign": {"agree": 2, "disagree": 0}, "on_each_pair's_order": {"agree": 0, "disagree": 0, "too_close_to_tell": 1}}, "DD-r²SCAN against HSE06": {"on_each_member's_sign": {"agree": 2, "disagree": 0}, "on_each_pair's_order": {"agree": 0, "disagree": 0, "too_close_to_tell": 1}, "mean_difference": -0.05, "mean_absolute_difference_as_percent_of_the_mean_size": 1.0, "mean_absolute_difference_in_changes_between_members_as_percent_of_their_mean_size": 33.3}, "r²SCAN against HSE06": {"on_each_member's_sign": {"agree": 2, "disagree": 0}, "on_each_pair's_order": {"agree": 0, "disagree": 0, "too_close_to_tell": 1}, "mean_difference": -0.35, "mean_absolute_difference_as_percent_of_the_mean_size": 2.4, "mean_absolute_difference_in_changes_between_members_as_percent_of_their_mean_size": 33.3}}}]}